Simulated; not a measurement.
{"material": "amorphous Si₈₀Al₂₀ oxide", "family": "silicate, aluminate and oxynitride glasses", "design": {"Al": 20, "Mg": 0, "Sr": 0, "La": 0, "Y": 0, "Sc": 0, "Ta": 0, "Ti": 0, "nitrogen": 0}, "nominal_atomic_percent": {"Si": 27.59, "Al": 6.9, "O": 65.52}, "method": "One small cell of this glass, which a learned potential quenched from the melt. r²SCAN in the DFT code relaxed the atoms without spin, in a cell whose volume the potential had set, and HSE06 was run on the result. A gap lies between a cell's highest filled and lowest empty levels at Γ, so tail and defect states count. The formation energy is from the elements' crystals and O₂ and N₂ molecules, with no correction. The quench is many orders of magnitude faster than any real melt's, and the glass has no hydrogen or pores, so a deposited film may be denser or lighter. This composition may crystallise or unmix when it is really melted.", "check_against_measurements": "None of these values has been checked against measurements.", "atoms_in_the_cell": {"Al": 4, "O": 52, "Si": 23}, "shows_crystalline_order": false, "formation_energy_ev_per_atom": -2.928, "r2scan_gap_ev": 5.237, "hse06_gap_ev": 6.326, "relaxation": {"converged": true, "steps": 7, "energy_change_ev": -0.089, "largest_force_left_ev_per_angstrom": 0.027}, "structure_from_the_learned_potential": {"cubic_cell_side_angstrom": 10.586, "positions_angstrom": {"Al": [[9.342, 5.631, 9.273], [9.418, 5.176, 5.844], [7.724, 3.38, 0.603], [9.173, 9.907, 7.256]], "O": [[10.184, 5.583, 4.372], [0.739, 2.861, 1.93], [10.039, 0.995, 3.26], [4.119, 4.716, 7.483], [9.71, 0.126, 5.826], [8.463, 4.603, 10.289], [10.115, 5.015, 7.67], [7.724, 8.94, 7.089], [6.333, 4.394, 6.185], [0.857, 0.429, 9.228], [10.296, 8.944, 8.159], [6.006, 6.762, 7.256], [4.811, 1.815, 0.859], [8.571, 2.894, 2.034], [7.26, 2.037, 10.206], [1.612, 7.11, 4.298], [5.839, 4.124, 0.926], [0.924, 9.602, 4.224], [2.256, 8.952, 8.925], [5.131, 2.941, 3.262], [4.321, 10.304, 10.024], [2.442, 8.761, 6.235], [1.845, 4.559, 8.887], [8.067, 6.958, 8.84], [6.496, 8.9, 9.669], [10.512, 2.769, 8.855], [5.282, 9.897, 1.945], [3.462, 8.806, 3.823], [3.766, 2.484, 5.582], [3.239, 3.778, 1.663], [2.911, 6.809, 7.886], [2.09, 3.658, 4.063], [10.446, 6.5, 10.268], [1.409, 3.415, 6.616], [6.216, 4.752, 8.907], [3.083, 0.183, 1.974], [9.873, 1.307, 0.509], [8.436, 6.511, 6.265], [4.638, 0.488, 4.233], [7.508, 2.568, 7.605], [4.555, 9.011, 7.784], [8.874, 0.658, 8.646], [1.373, 1.354, 5.099], [0.36, 8.966, 0.206], [6.308, 6.59, 0.259], [4.0, 5.518, 10.023], [6.187, 0.47, 8.318], [1.334, 5.399, 2.329], [8.739, 3.603, 5.578], [6.455, 2.011, 5.281], [8.502, 8.036, 0.627], [10.369, 7.392, 2.303]], "Si": [[4.995, 2.016, 4.613], [2.081, 8.586, 4.672], [2.165, 2.718, 5.355], [3.055, 8.386, 7.668], [5.667, 5.162, 7.409], [4.105, 10.073, 3.105], [10.183, 1.35, 9.53], [1.828, 3.892, 2.485], [4.374, 0.269, 0.927], [0.149, 0.393, 4.613], [10.114, 7.67, 0.727], [0.521, 6.372, 3.345], [5.382, 9.797, 8.912], [0.708, 3.872, 7.978], [4.703, 3.147, 1.733], [7.331, 7.659, 10.203], [7.327, 3.101, 6.108], [7.545, 7.366, 7.235], [9.926, 2.023, 1.998], [3.169, 5.412, 8.607], [0.768, 9.384, 9.276], [5.574, 5.271, 10.301], [7.359, 1.472, 8.741]]}}, "structure_relaxed_by_dft": {"cubic_cell_side_angstrom": 10.586, "positions_angstrom": {"Al": [[9.367, 5.621, 9.261], [9.426, 5.152, 5.792], [7.745, 3.376, 0.594], [9.197, 9.899, 7.249]], "O": [[10.222, 5.496, 4.316], [0.667, 2.945, 1.987], [10.007, 1.021, 3.274], [4.11, 4.784, 7.452], [9.738, 0.172, 5.853], [8.497, 4.578, 10.27], [10.128, 5.003, 7.655], [7.756, 8.926, 7.056], [6.346, 4.388, 6.199], [0.836, 0.43, 9.263], [10.297, 8.935, 8.177], [6.043, 6.758, 7.237], [4.866, 1.777, 0.873], [8.514, 2.91, 2.069], [7.265, 2.042, 10.19], [1.562, 7.132, 4.347], [5.818, 4.112, 0.913], [0.902, 9.624, 4.225], [2.252, 8.998, 8.961], [5.085, 2.934, 3.263], [4.355, 10.263, 10.069], [2.411, 8.798, 6.256], [1.859, 4.534, 8.878], [8.087, 6.932, 8.823], [6.521, 8.875, 9.643], [10.519, 2.77, 8.839], [5.285, 9.868, 1.998], [3.432, 8.805, 3.834], [3.778, 2.498, 5.602], [3.201, 3.701, 1.606], [2.834, 6.837, 7.923], [2.147, 3.689, 4.047], [10.471, 6.49, 10.259], [1.4, 3.431, 6.578], [6.185, 4.73, 8.898], [3.106, 0.199, 1.99], [9.852, 1.386, 0.523], [8.463, 6.494, 6.24], [4.608, 0.49, 4.26], [7.516, 2.551, 7.59], [4.537, 8.994, 7.811], [8.872, 0.657, 8.659], [1.394, 1.377, 5.043], [0.351, 8.961, 0.238], [6.292, 6.58, 0.231], [3.99, 5.531, 10.006], [6.174, 0.463, 8.319], [1.428, 5.456, 2.322], [8.736, 3.58, 5.553], [6.458, 2.012, 5.258], [8.508, 7.993, 0.616], [10.369, 7.367, 2.308]], "Si": [[4.983, 2.012, 4.614], [2.057, 8.607, 4.688], [2.185, 2.735, 5.333], [3.021, 8.415, 7.693], [5.675, 5.172, 7.402], [4.094, 10.065, 3.131], [10.174, 1.366, 9.548], [1.836, 3.921, 2.482], [4.405, 0.237, 0.967], [0.146, 0.423, 4.611], [10.12, 7.644, 0.734], [0.546, 6.365, 3.342], [5.39, 9.777, 8.927], [0.713, 3.868, 7.957], [4.686, 3.121, 1.721], [7.345, 7.627, 10.187], [7.326, 3.094, 6.088], [7.576, 7.352, 7.213], [9.884, 2.069, 2.034], [3.159, 5.432, 8.596], [0.751, 9.391, 9.313], [5.558, 5.257, 10.291], [7.363, 1.465, 8.735]]}}, "run_times": ["a learned potential's quench at 7 K/ps in LAMMPS, 4 melts to a run, 4 runs (400 to 403 atoms): 3,027 to 3,171 s each on 4 vCPUs (Intel Xeon).", "a learned potential's quench of 6 small cells in LAMMPS (81 atoms): 223 s on 4 vCPUs (Intel Xeon).", "r²SCAN relaxation, 6 runs (79 to 81 atoms): 27 to 42 s each on 16 vCPUs (Intel Xeon).", "r²SCAN single point, 6 runs (79 to 81 atoms): 6 to 14 s each on 16 vCPUs (AMD EPYC, Intel Xeon).", "HSE06 single point, 6 runs (79 to 81 atoms): 13 to 36 s each on 16 vCPUs (AMD EPYC, Intel Xeon)."]}